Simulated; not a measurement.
{"material": "Pn-3m Cu₂O(110) on R-3m KPrS₂(10-14)", "family": "junctions of semiconductors and insulators", "design": {"substrate": "KPrS2", "film": "Cu2O", "fit": 1}, "method": "One abrupt interface between two stoichiometric slabs in vacuum, at 0 K, with the film strained to the substrate. Indices are on the axes of each space group's standard setting. Each crystal was relaxed beforehand in r²SCAN+rVV10 in VASP. The learned potential PET-MAD ranked its faces and endings, and with D3 chose the arrangement, and but for magnetic metals and some other magnets set the film's thinning and inner displacements and each slab's far face, which DFT holds as they are. r²SCAN+rVV10 in our DFT code (PAW, 480 eV, dipole correction) relaxed up to 6 Å on each side of the interface, and the same atoms of each slab alone, for up to three pairs of endings. The values are those of the pair with the highest work of separation less the cost of its two cuts, which is the potential's less what the bare slabs gain in DFT. Band edges are those of the unstrained bulk crystals in HSE06, plus any spin–orbit shift from r²SCAN in VASP, lined up by the atoms' potentials in each slab's middle, and followed to the interface along any field there.", "check_against_measurements": {"summary": "The valence offsets were compared with published measurements on 103 pairs, whatever face was measured, and the conduction offsets on 40, many of them derived from measured gaps. They were 0.91 and 0.93 eV off (root mean square). Half of the valence offsets were within 0.38 eV, but 19 missed by over 1 eV, and the worst by 3.9 eV. Sorted afterwards, those with a face that is said to be made neutral by a partly filled plane, or with a warning of a field, did no better than predicting no change, and those with a gap of over 6 eV were about 1.2 eV off. The work and the dipole are unchecked. About a fifth of the library was added after this comparison: most of its magnets, ordered alloys and semimetals, every crystal of over 24 atoms, and those with Pr, Nd or a noble gas.", "properties": {"valence offset": {"bar": "missed, with a mean error in a change of 0.92 eV, against a bar of 0.35 and 1.76 for predicting no change", "least_change_taken_as_resolved": "0.95 eV"}, "conduction offset": {"bar": "missed, with a mean error in a change of 0.70 eV, against a bar of 0.35 and 1.42 for predicting no change", "least_change_taken_as_resolved": "0.95 eV"}}}, "warnings": ["The 4f electrons of Pr are held in the core, as for a trivalent atom, by pslibrary's PAW files with an added f projector that was set by agreement with VASP.", "In real KPrS₂, 4f levels can lie inside this gap, which may then be narrower, and neither code has them.", "Nothing tests how far the two crystals would react in time, or whether this interface could be grown. Other faces, endings or oxygen contents can give very different values."], "caution": "Some of these results are doubtful; see the notes after them.", "substrate": {"formula": "KPrS2", "space_group": "R-3m", "lattice_lengths_A": [4.207, 4.207, 21.896], "face": "(10-14)", "cells_in_the_ending": 1, "outer_planes_before_relaxing": "KPrS, S at 0.3 Å", "on_the_relaxed_bare_face": "each element's outermost atom lies at a depth of 0.0 Å for S, 0.0 Å for K and 0.3 Å for Pr", "hse06_gap_eV": 3.08, "r2scan_rvv10_gap_without_spin_orbit_coupling_eV": 2.54, "spin_orbit_coupling_included": true, "bare_ionisation_energy_eV": 5.39, "bare_electron_affinity_eV": 2.32}, "film": {"formula": "Cu2O", "space_group": "Pn-3m", "lattice_lengths_A": [4.24, 4.24, 4.24], "face": "(110)", "cells_in_the_ending": 1, "outer_planes_before_relaxing": "Cu, Cu₂O₂ at 1.5 Å, Cu₂ at 3.0 Å (the cut goes through a plane of Cu₂, and leaves it partly filled, with Cu)", "on_the_relaxed_bare_face": "each element's outermost atom lies at a depth of 0.0 Å for Cu and 0.6 Å for O", "note": "The lattice lengths are the unstrained crystal's, and the bare levels the strained film's.", "hse06_gap_eV": 1.95, "r2scan_rvv10_gap_without_spin_orbit_coupling_eV": 0.79, "spin_orbit_coupling_included": true, "bare_ionisation_energy_eV": 5.19, "bare_electron_affinity_eV": 3.24}, "fit": "3 cells of Cu₂O(110) on 2 of KPrS₂(10-14), with [001] along [1-210], in 73.8 Å² and 192 atoms; the film is strained by −0.8% and −2.5% in the plane and +2.8% along its normal", "values": {"valence_offset_eV": 0.82, "conduction_offset_eV": -0.3, "work_of_separation_J_per_m2": 1.43, "shortest_distance_across_A": 2.08, "interface_dipole_eV": 0.62, "alignment": "straddling (type I), with the lower conduction edge in Cu₂O and the higher valence edge in Cu₂O"}, "standard_errors": {}, "definitions": {"valence_offset_eV": "The film's valence edge less the substrate's.", "conduction_offset_eV": "The film's conduction edge less the substrate's.", "work_of_separation_J_per_m2": "The energy to part the interface into two relaxed slabs, with the film still strained.", "shortest_distance_across_A": "The shortest distance between an atom of the substrate and one of the film.", "interface_dipole_eV": "How far joining raises the film's levels against the substrate's, from where a common vacuum level puts them."}, "search": ["the learned potential PET-MAD, with D3's dispersion, relaxed 32 placings, and has a work of separation of 1.53 J/m² for this one", "KPrS₂ ends, before relaxing and in one cell of its face, in KPrS, S at 0.3 Å", "Cu₂O ends, before relaxing and in one cell of its face, in Cu, Cu₂O₂ at 1.5 Å, Cu₂ at 3.0 Å (the cut goes through a plane of Cu₂, and leaves it partly filled, with Cu)", "the potential has no spin, and was given La in place of Pr"], "other_endings": [], "bonding": "shortest distance across 2.08 Å (Cu–S, the film's atom first); contacts within 1.17 times their covalent radii and 0.7 Å of both atoms' shortest: Cu–S 4.1 per nm² at 2.08–2.11 Å, O–Pr 2.7 per nm² at 2.49–2.56 Å, Cu–Pr 1.4 per nm² at 3.22 Å, Cu–K 4.1 per nm² at 3.25–3.73 Å", "structure": {"cell_A": [[4.207, 0.0, 0.0], [0.0, 17.535, 0.0], [0.0, 0.0, 53.76]], "symbols": "S K Pr S S K Pr S S K Pr S S K Pr S S K Pr S S K Pr S S K Pr S S K Pr S S K Pr S S K Pr S S K Pr S S K Pr S Cu Cu Cu O O Cu Cu Cu Cu O O Cu Cu Cu Cu O O Cu Cu Cu Cu O O Cu Cu Cu Cu O O Cu Cu Cu Cu O O Cu Cu Cu Cu O O Cu Cu Cu Cu O O Cu Cu Cu Cu O O Cu Cu Cu Cu O O Cu Cu Cu Cu O O Cu Cu Cu Cu O O Cu Cu Cu Cu O O Cu Cu Cu Cu O O Cu Cu Cu Cu O O Cu Cu Cu Cu O O Cu Cu Cu Cu O O Cu Cu Cu Cu O O Cu Cu Cu Cu O O Cu Cu Cu Cu O O Cu Cu Cu Cu O O Cu Cu Cu Cu O O Cu Cu Cu Cu O O Cu Cu Cu Cu O O Cu", "substrate_atoms": 48, "positions_from_the_learned_potential_A": [[0.0, 1.02, 6.58], [2.11, 7.36, 6.65], [2.1, 2.86, 6.83], [4.21, 4.88, 6.88], [2.1, 3.03, 9.64], [4.21, 0.63, 9.75], [4.21, 5.05, 9.74], [2.1, 7.01, 9.9], [4.21, 5.13, 12.67], [2.1, 2.71, 12.82], [2.1, 7.09, 12.82], [0.0, 0.29, 12.98], [2.1, 7.15, 15.7], [4.21, 4.73, 15.85], [4.21, 0.35, 15.85], [2.1, 2.31, 16.01], [4.21, 0.41, 18.76], [2.11, 6.72, 18.82], [2.1, 2.43, 18.94], [4.21, 4.37, 19.13], [2.11, 2.49, 21.76], [4.19, 0.2, 22.12], [0.01, 4.35, 22.17], [2.01, 6.39, 21.8], [0.0, 9.79, 6.58], [2.11, 16.13, 6.65], [2.1, 11.63, 6.83], [4.21, 13.65, 6.88], [2.1, 11.8, 9.64], [4.21, 9.4, 9.75], [4.21, 13.82, 9.74], [2.1, 15.78, 9.9], [4.21, 13.9, 12.67], [2.1, 11.48, 12.82], [2.1, 15.86, 12.82], [0.0, 9.06, 12.98], [2.1, 15.92, 15.7], [4.21, 13.5, 15.85], [4.21, 9.11, 15.85], [2.1, 11.07, 16.01], [0.01, 9.22, 18.74], [2.11, 15.58, 18.89], [2.11, 11.21, 18.89], [0.0, 13.14, 19.25], [2.17, 11.21, 21.76], [4.17, 8.73, 21.84], [4.21, 13.23, 22.26], [2.17, 15.18, 21.93], [2.65, 7.04, 47.18], [4.17, 5.48, 46.3], [4.17, 8.61, 46.29], [0.92, 7.04, 46.46], [3.0, 9.97, 46.44], [1.96, 9.97, 44.94], [1.77, 7.04, 44.79], [4.05, 8.49, 43.37], [4.05, 5.6, 43.37], [0.94, 9.97, 43.4], [2.92, 7.05, 43.35], [1.9, 7.04, 41.85], [1.9, 9.97, 41.85], [4.0, 5.58, 40.31], [4.0, 8.51, 40.3], [0.9, 7.04, 40.3], [2.9, 9.97, 40.3], [1.9, 9.97, 38.76], [1.9, 7.04, 38.76], [4.0, 8.5, 37.22], [4.0, 5.58, 37.22], [0.9, 9.97, 37.22], [2.9, 7.04, 37.22], [1.9, 7.04, 35.68], [1.9, 9.97, 35.68], [4.0, 5.58, 34.14], [4.0, 8.51, 34.14], [0.9, 7.04, 34.14], [2.9, 9.97, 34.14], [1.9, 9.97, 32.6], [1.9, 7.04, 32.6], [4.0, 8.5, 31.06], [4.0, 5.58, 31.06], [0.9, 9.97, 31.06], [2.9, 7.04, 31.06], [1.9, 7.04, 29.52], [1.9, 9.97, 29.52], [3.71, 5.45, 28.03], [3.97, 8.5, 28.22], [0.62, 6.89, 28.21], [3.09, 10.11, 28.14], [2.07, 10.05, 26.63], [1.75, 6.97, 26.79], [4.09, 8.49, 25.45], [4.05, 5.54, 25.25], [0.95, 9.95, 25.2], [3.0, 7.05, 25.48], [2.2, 6.75, 23.84], [2.65, 1.2, 47.18], [4.17, 17.17, 46.3], [4.17, 2.76, 46.29], [0.92, 1.2, 46.46], [3.0, 4.12, 46.44], [1.96, 4.12, 44.94], [1.77, 1.2, 44.79], [4.05, 2.65, 43.37], [4.05, 17.29, 43.37], [0.94, 4.13, 43.4], [2.92, 1.2, 43.35], [1.9, 1.2, 41.85], [1.9, 4.12, 41.85], [4.0, 17.27, 40.31], [4.0, 2.66, 40.3], [0.9, 1.2, 40.3], [2.9, 4.12, 40.3], [1.9, 4.12, 38.76], [1.9, 1.2, 38.76], [4.0, 2.66, 37.22], [4.0, 17.27, 37.22], [0.9, 4.12, 37.22], [2.9, 1.2, 37.22], [1.9, 1.2, 35.68], [1.9, 4.12, 35.68], [4.0, 17.27, 34.14], [4.0, 2.66, 34.14], [0.9, 1.2, 34.14], [2.9, 4.12, 34.14], [1.9, 4.12, 32.6], [1.9, 1.2, 32.6], [4.0, 2.66, 31.06], [4.0, 17.27, 31.06], [0.9, 4.12, 31.06], [2.9, 1.2, 31.06], [1.9, 1.2, 29.52], [1.9, 4.12, 29.52], [4.11, 17.32, 28.16], [3.82, 2.66, 27.88], [0.86, 1.33, 28.01], [2.58, 4.02, 27.8], [1.63, 3.95, 26.18], [1.72, 1.27, 26.37], [3.74, 2.59, 24.96], [3.74, 17.35, 25.32], [0.64, 4.03, 24.58], [2.63, 1.15, 24.8], [1.86, 15.61, 23.97], [2.65, 12.89, 47.18], [4.17, 11.33, 46.3], [4.17, 14.45, 46.29], [0.92, 12.89, 46.46], [3.0, 15.81, 46.44], [1.96, 15.81, 44.94], [1.77, 12.89, 44.79], [4.05, 14.34, 43.37], [4.05, 11.45, 43.37], [0.94, 15.82, 43.4], [2.92, 12.89, 43.35], [1.9, 12.89, 41.85], [1.9, 15.81, 41.85], [4.0, 11.42, 40.31], [4.0, 14.35, 40.3], [0.9, 12.89, 40.3], [2.9, 15.81, 40.3], [1.9, 15.81, 38.76], [1.9, 12.89, 38.76], [4.0, 14.35, 37.22], [4.0, 11.43, 37.22], [0.9, 15.81, 37.22], [2.9, 12.89, 37.22], [1.9, 12.89, 35.68], [1.9, 15.81, 35.68], [4.0, 11.42, 34.14], [4.0, 14.35, 34.14], [0.9, 12.89, 34.14], [2.9, 15.81, 34.14], [1.9, 15.81, 32.6], [1.9, 12.89, 32.6], [4.0, 14.35, 31.06], [4.0, 11.43, 31.06], [0.9, 15.81, 31.06], [2.9, 12.89, 31.06], [1.9, 12.89, 29.52], [1.9, 15.81, 29.52], [0.06, 11.5, 27.98], [0.07, 14.34, 28.02], [1.21, 12.92, 27.8], [3.13, 15.76, 28.17], [1.98, 15.89, 26.76], [2.12, 12.9, 26.16], [3.96, 14.45, 25.24], [4.04, 11.44, 25.13], [0.75, 15.98, 25.42], [3.14, 12.95, 24.57], [1.9, 10.58, 23.75]], "relaxed_positions_A": [[0.0, 1.02, 6.58], [2.11, 7.36, 6.65], [2.1, 2.86, 6.83], [4.21, 4.88, 6.88], [2.1, 3.03, 9.64], [4.21, 0.63, 9.75], [4.21, 5.05, 9.74], [2.1, 7.01, 9.9], [4.21, 5.13, 12.67], [2.1, 2.71, 12.82], [2.1, 7.09, 12.82], [0.0, 0.29, 12.98], [2.1, 7.15, 15.7], [4.21, 4.73, 15.85], [4.21, 0.35, 15.85], [2.1, 2.31, 16.01], [4.21, 0.41, 18.74], [2.11, 6.7, 18.8], [2.11, 2.4, 18.92], [4.21, 4.34, 19.11], [2.11, 2.45, 21.74], [4.19, 0.16, 22.08], [0.03, 4.3, 22.13], [2.02, 6.34, 21.8], [0.0, 9.79, 6.58], [2.11, 16.13, 6.65], [2.1, 11.63, 6.83], [4.21, 13.65, 6.88], [2.1, 11.8, 9.64], [4.21, 9.4, 9.75], [4.21, 13.82, 9.74], [2.1, 15.78, 9.9], [4.21, 13.9, 12.67], [2.1, 11.48, 12.82], [2.1, 15.86, 12.82], [0.0, 9.06, 12.98], [2.1, 15.92, 15.7], [4.21, 13.5, 15.85], [4.21, 9.11, 15.85], [2.1, 11.07, 16.01], [0.0, 9.21, 18.71], [2.1, 15.56, 18.88], [2.1, 11.18, 18.85], [-0.0, 13.1, 19.24], [2.18, 11.16, 21.74], [4.17, 8.68, 21.78], [4.21, 13.18, 22.21], [2.17, 15.12, 21.93], [2.65, 7.03, 47.17], [4.17, 5.47, 46.29], [4.17, 8.6, 46.28], [0.92, 7.03, 46.45], [3.0, 9.96, 46.43], [1.96, 9.96, 44.94], [1.77, 7.03, 44.79], [4.05, 8.48, 43.37], [4.05, 5.59, 43.36], [0.94, 9.96, 43.39], [2.92, 7.04, 43.34], [1.9, 7.03, 41.84], [1.9, 9.95, 41.84], [4.01, 5.57, 40.3], [4.0, 8.5, 40.3], [0.9, 7.03, 40.3], [2.9, 9.95, 40.3], [1.9, 9.95, 38.76], [1.9, 7.03, 38.76], [4.01, 8.49, 37.22], [4.0, 5.57, 37.22], [0.9, 9.95, 37.22], [2.9, 7.03, 37.22], [1.9, 7.03, 35.68], [1.9, 9.95, 35.68], [4.01, 5.57, 34.14], [4.0, 8.5, 34.13], [0.9, 7.03, 34.13], [2.9, 9.95, 34.13], [1.9, 9.95, 32.59], [1.9, 7.03, 32.59], [4.01, 8.49, 31.05], [4.0, 5.57, 31.05], [0.9, 9.95, 31.05], [2.9, 7.03, 31.05], [1.9, 7.03, 29.51], [1.9, 9.95, 29.51], [3.71, 5.43, 28.01], [3.96, 8.49, 28.21], [0.61, 6.88, 28.22], [3.09, 10.1, 28.12], [2.06, 10.05, 26.63], [1.73, 6.95, 26.79], [4.07, 8.48, 25.39], [4.0, 5.51, 25.2], [0.93, 9.94, 25.19], [2.99, 7.03, 25.48], [2.22, 6.75, 23.83], [2.65, 1.19, 47.17], [4.17, 17.16, 46.29], [4.17, 2.75, 46.28], [0.92, 1.19, 46.45], [3.0, 4.11, 46.43], [1.96, 4.11, 44.94], [1.77, 1.19, 44.79], [4.05, 2.64, 43.37], [4.05, 17.28, 43.36], [0.94, 4.11, 43.39], [2.92, 1.19, 43.34], [1.9, 1.19, 41.84], [1.9, 4.11, 41.84], [4.01, 17.26, 40.3], [4.0, 2.65, 40.3], [0.9, 1.19, 40.3], [2.9, 4.11, 40.3], [1.9, 4.11, 38.76], [1.9, 1.19, 38.76], [4.01, 2.64, 37.22], [4.0, 17.26, 37.22], [0.9, 4.11, 37.22], [2.9, 1.19, 37.22], [1.9, 1.19, 35.68], [1.9, 4.11, 35.68], [4.01, 17.26, 34.14], [4.0, 2.65, 34.13], [0.9, 1.19, 34.13], [2.9, 4.11, 34.13], [1.9, 4.11, 32.59], [1.9, 1.19, 32.59], [4.01, 2.64, 31.05], [4.0, 17.26, 31.05], [0.9, 4.11, 31.05], [2.9, 1.19, 31.05], [1.9, 1.19, 29.51], [1.9, 4.11, 29.51], [4.11, 17.31, 28.15], [3.81, 2.66, 27.87], [0.86, 1.33, 28.0], [2.56, 4.02, 27.78], [1.64, 3.95, 26.13], [1.75, 1.25, 26.37], [3.74, 2.57, 24.89], [3.75, 17.31, 25.28], [0.63, 4.03, 24.53], [2.65, 1.11, 24.79], [1.82, 15.58, 23.96], [2.65, 12.88, 47.17], [4.17, 11.32, 46.29], [4.17, 14.44, 46.28], [0.92, 12.88, 46.45], [3.0, 15.8, 46.43], [1.96, 15.8, 44.94], [1.77, 12.88, 44.79], [4.05, 14.33, 43.37], [4.05, 11.43, 43.36], [0.94, 15.8, 43.39], [2.92, 12.88, 43.34], [1.9, 12.88, 41.84], [1.9, 15.8, 41.84], [4.01, 11.41, 40.3], [4.0, 14.34, 40.3], [0.9, 12.88, 40.3], [2.9, 15.8, 40.3], [1.9, 15.8, 38.76], [1.9, 12.88, 38.76], [4.01, 14.34, 37.22], [4.0, 11.42, 37.22], [0.9, 15.8, 37.22], [2.9, 12.88, 37.22], [1.9, 12.88, 35.68], [1.9, 15.8, 35.68], [4.01, 11.41, 34.14], [4.0, 14.34, 34.13], [0.9, 12.88, 34.13], [2.9, 15.8, 34.13], [1.9, 15.8, 32.59], [1.9, 12.88, 32.59], [4.01, 14.34, 31.05], [4.0, 11.42, 31.05], [0.9, 15.8, 31.05], [2.9, 12.88, 31.05], [1.9, 12.88, 29.51], [1.9, 15.8, 29.51], [0.05, 11.51, 27.96], [0.08, 14.3, 28.0], [1.23, 12.89, 27.77], [3.16, 15.74, 28.19], [2.01, 15.86, 26.77], [2.13, 12.9, 26.14], [3.97, 14.43, 25.18], [4.04, 11.42, 25.07], [0.76, 15.94, 25.45], [3.13, 12.93, 24.52], [1.85, 10.52, 23.7]], "largest_force_eV_per_A": 0.033}, "notes_on_the_results": {"warnings": ["Cu₂O's bare levels, and so the dipole, are those of its partly filled plane, and may be far from a real surface's. So may the line-up, where the crystals hardly bond.", "The joined cell has rearranged, moving an atom of Cu in Cu₂O by 2.7 Å, and another search could end elsewhere.", "Alone, the slab of Cu₂O has rearranged, moving an atom of Cu by 1.8 Å. Its bare levels are that slab's, and the work is measured against it."]}, "run_times": ["structure search with the learned potential PET-MAD and D3 (192 atoms): 391 s on 16 vCPUs (AMD EPYC).", "r²SCAN+rVV10 potentials and edges of a bulk crystal in our DFT code, 2 runs (4 to 6 atoms): 5 to 6 s each on 16 vCPUs (AMD EPYC).", "HSE06 band edges of a bulk crystal in our DFT code (4 atoms): 12 s on 16 vCPUs (AMD EPYC).", "HSE06 band edges of a bulk crystal in our DFT code (6 atoms): 9 s on 16 vCPUs (AMD EPYC).", "r²SCAN+rVV10 relaxation of a slab in our DFT code, 3 runs (48 to 192 atoms): 112 to 871 s each on 16 vCPUs (AMD EPYC).", "r²SCAN+rVV10 single point of a slab in our DFT code, 3 runs (48 to 192 atoms): 23 to 436 s each on 16 vCPUs (AMD EPYC)."]}